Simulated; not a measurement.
{"formula": "La2CoPtGe4", "space_group": "Amm2", "property": "plasma frequency and Fermi velocity", "method": {"name": "r²SCAN", "program": "The DFT code and BoltzTraP2 26.3.1", "known_error": "In our tests on 28 metals, its plasma frequencies missed the measured ones by 13% in the median and were mostly too high, most of all in the magnets Fe and FeSn, at 1.7 and 2.6 times the measured."}, "notes": ["BoltzTraP2 interpolated the bands from 1397 irreducible k-points. The sums over the Fermi surface are at 300 K, without spin–orbit coupling, averaged over magnetic domains. The plasma frequency is Drude's, unscreened. All electrons are taken to have one mean free path λ, which isn't calculated. Correlations that make electrons heavier are left out.", "These are the figures of the magnetic order that is given, and can change much with that order."], "caution": "The crystal's structure or ground state is in some doubt; see the notes after the results.", "structure": {"cell": {"a": 4.318, "b": 4.365, "c": 17.198}, "sites": [["La", "2a", 0, 0, 0], ["La", "2b", 0.5, 0, 0.2164], ["Co", "2a", 0, 0, 0.7885], ["Pt", "2b", 0.5, 0, 0.428], ["Ge", "2a", 0, 0, 0.352], ["Ge", "2a", 0, 0, 0.6527], ["Ge", "2b", 0.5, 0, 0.5711], ["Ge", "2b", 0.5, 0, 0.8521]], "relaxed_in": "r²SCAN", "starting_structure": "a guess, made by putting other elements into another crystal's structure, and relaxing or resizing it with learned potentials"}, "values": {"plasma_frequency_eV": 2.7, "rms_fermi_velocity_1e5_m_per_s": 3.79, "resistivity_times_mean_free_path_1e-16_ohm_m2": 28.6, "lowest_plasma_frequency_eV": 1.55, "highest_plasma_frequency_eV": 3.51, "resistivity_times_mean_free_path_along_best_axis_1e-16_ohm_m2": 18.9, "resistivity_times_mean_free_path_along_worst_axis_1e-16_ohm_m2": 64.7}, "ground_state": {"method": "r²SCAN", "program": "dft", "energy_above_hull_meV_per_atom": 0, "magnetic_order": "antiferromagnetic"}, "notes_on_the_results": {"notes": ["The plasma frequency is 3.51 eV along a, 2.68 along b and 1.55 along c, with a root mean square of 2.70. On their own k-mesh, these sums have 0.39 states per eV and atom at the Fermi level.", "The resistivity times λ is 18.9 × 10⁻¹⁶ Ω m² along a, 27.4 along b and 64.7 along c, with a harmonic mean of 28.6.", "The remaining notes are on the crystal's structure and ground state.", "Only some starts reach its moments, and DFT often gives such a metal moments that the real one lacks, so this one's may not be real."]}, "run_times": {"this_property": ["r²SCAN single point with band energies, 9 runs (16 atoms, 288 k-points, spin-polarised): from 2.3 min (bands at 77 k-points) to 7.8 min (bands at 466 k-points) on 16 vCPUs (AMD EPYC), summing to 46 min.", "BoltzTraP2, band interpolation and Boltzmann transport, 4 runs (16 atoms, 12 bands): from 6 s (77 irreducible k-points) to 14 s (1,397 irreducible k-points) on 4 vCPUs (AMD EPYC), summing to 34 s.", "Together these used 12 vCPU-hours."]}}